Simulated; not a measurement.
{"material": "Pm-3m Sr₃BiN(100) on Cmcm MgTi₂O₅(110)", "family": "junctions of semiconductors and insulators", "design": {"substrate": "MgTi2O5", "film": "Sr3BiN", "fit": 1}, "method": "One abrupt interface between two stoichiometric slabs in vacuum, at 0 K, with the film strained to the substrate. Indices are on the axes of each space group's standard setting. Each crystal was relaxed beforehand in r²SCAN+rVV10 in VASP. The learned potential PET-MAD ranked its faces and endings, and with D3 chose the arrangement, and but for magnetic metals and some other magnets set the film's thinning and inner displacements and each slab's far face, which DFT holds as they are. r²SCAN+rVV10 in our DFT code (PAW, 480 eV, dipole correction) relaxed up to 6 Å on each side of the interface, and the same atoms of each slab alone, for up to three pairs of endings. The values are those of the pair with the highest work of separation less the cost of its two cuts, which is the potential's less what the bare slabs gain in DFT. Band edges are those of the unstrained bulk crystals in HSE06, plus any spin–orbit shift, lined up by the atoms' potentials in each slab's middle, and followed to the interface along any field there. The spin–orbit shifts of Sr₃BiN are HSE06's own, on that build. They're how far the whole zone's edges move, against the mean potential, when the coupling is turned on.", "check_against_measurements": {"summary": "The valence offsets were compared with published measurements on 103 pairs, whatever face was measured, and the conduction offsets on 40, many of them derived from measured gaps. They were 0.91 and 0.93 eV off (root mean square). Half of the valence offsets were within 0.38 eV, but 19 missed by over 1 eV, and the worst by 3.9 eV. Sorted afterwards, those with a face that is said to be made neutral by a partly filled plane, or with a warning of a field, did no better than predicting no change, and those with a gap of over 6 eV were about 1.2 eV off. The work and the dipole are unchecked. About a fifth of the library was added after this comparison: most of its magnets, ordered alloys and semimetals, every crystal of over 24 atoms, and those with Pr, Nd or a noble gas.", "properties": {"valence offset": {"bar": "missed, with a mean error in a change of 0.92 eV, against a bar of 0.35 and 1.76 for predicting no change", "least_change_taken_as_resolved": "0.95 eV"}, "conduction offset": {"bar": "missed, with a mean error in a change of 0.70 eV, against a bar of 0.35 and 1.42 for predicting no change", "least_change_taken_as_resolved": "0.95 eV"}}}, "known_limit": "Our DFT code often warns that a k-mesh, which is shifted off Γ, lacks the crystal's symmetry. For 107 bulk crystals with that warning, the HSE06 gaps were within 0.1 eV of VASP's. Its effect on the slabs is untested.", "warnings": ["Nothing tests how far the two crystals would react in time, or whether this interface could be grown. Other faces, endings or oxygen contents can give very different values."], "caution": "Some of these results are doubtful; see the notes after them.", "substrate": {"formula": "MgTi2O5", "space_group": "Cmcm", "lattice_lengths_A": [3.732, 9.705, 9.969], "face": "(110)", "cells_in_the_ending": 1, "outer_planes_before_relaxing": "O₂, MgTi₂O at 0.5 Å, O₂ at 0.9 Å, O₂ at 1.3 Å", "on_the_relaxed_bare_face": "each element's outermost atom lies at a depth of 0.0 Å for O, 0.4 Å for Mg and 0.7 Å for Ti", "hse06_gap_eV": 4.45, "r2scan_rvv10_gap_without_spin_orbit_coupling_eV": 3.23, "spin_orbit_coupling_included": false, "bare_ionisation_energy_eV": 7.72, "bare_electron_affinity_eV": 3.27}, "film": {"formula": "Sr3BiN", "space_group": "Pm-3m", "lattice_lengths_A": [5.209, 5.209, 5.209], "face": "(100)", "cells_in_the_ending": 2, "outer_planes_before_relaxing": "Sr₂N, Sr₂Bi₂ at 2.6 Å", "on_the_relaxed_bare_face": "each element's outermost atom lies at a depth of 0.0 Å for Sr, 0.1 Å for N and 2.4 Å for Bi", "note": "The lattice lengths are the unstrained crystal's, and the bare levels the strained film's.", "hse06_gap_eV": 0.58, "r2scan_rvv10_gap_without_spin_orbit_coupling_eV": 0.55, "spin_orbit_coupling_included": true, "bare_ionisation_energy_eV": 1.92, "bare_electron_affinity_eV": 1.34}, "fit": "2 cells of Sr₃BiN(100) on 1 of MgTi₂O₅(110), with [001] along [1-10], in 51.8 Å² and 146 atoms; the film is strained by −0.2% and −4.3% in the plane and +1.3% along its normal", "values": {"valence_offset_eV": 4.22, "conduction_offset_eV": 0.35, "work_of_separation_J_per_m2": 1.84, "shortest_distance_across_A": 1.75, "interface_dipole_eV": -1.58, "alignment": "staggered (type II), with the lower conduction edge in MgTi₂O₅ and the higher valence edge in Sr₃BiN"}, "standard_errors": {"valence_offset_eV": 0.2, "conduction_offset_eV": 0.2, "interface_dipole_eV": 0.2}, "definitions": {"valence_offset_eV": "The film's valence edge less the substrate's.", "conduction_offset_eV": "The film's conduction edge less the substrate's.", "work_of_separation_J_per_m2": "The energy to part the interface into two relaxed slabs, with the film still strained.", "shortest_distance_across_A": "The shortest distance between an atom of the substrate and one of the film.", "interface_dipole_eV": "How far joining raises the film's levels against the substrate's, from where a common vacuum level puts them.", "standard_errors": "Rough allowances for tied endings, a field in a slab, charge in r²SCAN's bands or a semimetal's gap on the k-mesh. They aren't statistical, and leave out the method's own error."}, "search": ["the learned potential PET-MAD, with D3's dispersion, relaxed 32 placings, and has a work of separation of 1.93 J/m² for this one", "MgTi₂O₅ ends, before relaxing and in one cell of its face, in O₂, MgTi₂O at 0.5 Å, O₂ at 0.9 Å, O₂ at 1.3 Å", "Sr₃BiN(100) is made neutral by a partly filled outer plane, and ends, before relaxing and in 2 cells of its face, in Sr₂N, Sr₂Bi₂ at 2.6 Å"], "other_endings": [], "bonding": "shortest distance across 1.75 Å (N–Ti, the film's atom first); contacts within 1.17 times their covalent radii and 0.7 Å of both atoms' shortest: N–Ti 1.9 per nm² at 1.75 Å, Sr–O 11.6 per nm² at 2.41–2.89 Å, Sr–Mg 1.9 per nm² at 3.14 Å", "structure": {"cell_A": [[5.199, 0.0, 0.0], [0.0, 9.969, 0.0], [0.0, 0.0, 60.48]], "symbols": "O O O Mg Ti Ti O O O O Ti Ti Mg O O O O O O Mg Ti Ti O O O O Ti Ti Mg O O O O O O Mg Ti Ti O O O O Ti Ti Mg O O O O O O Mg Ti Ti O O O O Ti Ti Mg O O O O O O Mg Ti Ti O O O O Ti Ti Mg O O O O O O Mg Ti Ti O O O O Ti Ti Mg O O O Sr Sr N Sr Bi Sr Bi Sr Sr N Sr Sr N Sr Bi Sr Bi Sr Sr N Sr Sr N Sr Bi Sr Bi Sr Sr N Sr Sr N Sr Bi Sr Bi Sr Sr N Sr Sr N Sr Bi Sr Bi Sr Sr N", "substrate_atoms": 96, "positions_from_the_learned_potential_A": [[4.05, 9.41, 6.53], [4.04, 5.54, 6.53], [4.89, 2.49, 6.75], [4.97, 7.48, 6.93], [0.21, 4.3, 7.21], [0.21, 0.69, 7.21], [1.19, 8.85, 7.19], [1.19, 6.1, 7.18], [1.95, 1.11, 7.73], [1.95, 3.88, 7.73], [2.77, 5.63, 7.91], [2.77, 9.32, 7.91], [3.24, 2.49, 8.26], [3.5, 7.48, 8.31], [4.42, 0.7, 8.72], [4.42, 4.29, 8.72], [2.53, 9.38, 9.94], [2.53, 5.58, 9.94], [3.37, 2.49, 10.31], [3.56, 7.48, 10.33], [4.14, 4.32, 10.64], [4.14, 0.66, 10.64], [4.94, 8.84, 10.88], [4.94, 6.11, 10.88], [0.56, 1.13, 11.27], [0.56, 3.86, 11.28], [1.36, 5.65, 11.51], [1.36, 9.3, 11.51], [1.94, 2.49, 11.73], [2.13, 7.48, 11.81], [3.0, 0.62, 12.14], [3.0, 4.36, 12.14], [1.18, 9.35, 13.44], [1.18, 5.61, 13.44], [2.04, 2.49, 13.77], [2.24, 7.48, 13.85], [2.81, 4.32, 14.07], [2.81, 0.67, 14.07], [3.59, 8.84, 14.37], [3.59, 6.12, 14.37], [4.44, 1.13, 14.69], [4.44, 3.85, 14.69], [0.03, 5.65, 14.99], [0.03, 9.3, 14.99], [0.6, 2.49, 15.21], [0.79, 7.48, 15.29], [1.66, 0.62, 15.62], [1.66, 4.36, 15.62], [5.04, 9.35, 16.92], [5.04, 5.61, 16.92], [0.7, 2.49, 17.25], [0.9, 7.48, 17.33], [1.47, 4.32, 17.55], [1.47, 0.67, 17.55], [2.25, 8.84, 17.85], [2.25, 6.12, 17.85], [3.1, 1.13, 18.18], [3.1, 3.85, 18.18], [3.89, 5.65, 18.48], [3.89, 9.3, 18.48], [4.46, 2.49, 18.7], [4.65, 7.48, 18.77], [0.32, 0.62, 19.11], [0.32, 4.36, 19.11], [3.7, 9.35, 20.4], [3.7, 5.61, 20.4], [4.56, 2.49, 20.74], [4.76, 7.48, 20.81], [0.12, 4.36, 21.0], [0.14, 0.68, 21.02], [0.93, 8.84, 21.27], [0.9, 6.12, 21.34], [1.77, 1.12, 21.68], [1.74, 3.87, 21.68], [2.52, 5.65, 21.97], [2.56, 9.29, 21.87], [3.12, 2.51, 22.13], [3.34, 7.51, 22.24], [4.21, 0.51, 22.66], [4.16, 4.4, 22.59], [2.23, 9.3, 23.87], [2.33, 5.69, 23.89], [3.21, 2.44, 24.12], [3.37, 7.48, 24.22], [3.85, 4.51, 24.46], [3.89, 0.68, 24.59], [4.66, 8.83, 25.11], [4.62, 6.15, 25.05], [0.19, 1.17, 25.51], [0.23, 3.82, 25.24], [1.11, 5.48, 25.89], [1.28, 9.3, 25.4], [1.67, 2.48, 25.28], [1.88, 7.64, 26.0], [2.61, 0.68, 26.03], [2.71, 4.2, 26.02], [1.09, 2.59, 53.89], [3.68, 9.7, 53.95], [1.08, 0.38, 53.88], [1.08, 0.03, 51.42], [3.68, 2.83, 51.51], [1.08, 5.51, 51.31], [3.68, 7.77, 51.14], [1.08, 2.8, 48.88], [3.68, 0.35, 48.76], [1.08, 0.34, 48.68], [1.08, 7.82, 48.64], [3.68, 5.29, 48.76], [1.08, 5.31, 48.83], [1.08, 0.33, 46.12], [3.68, 2.82, 46.12], [1.08, 5.32, 46.12], [3.68, 7.81, 46.12], [1.08, 2.82, 43.48], [3.68, 0.33, 43.48], [1.08, 0.33, 43.48], [1.08, 7.81, 43.48], [3.68, 5.32, 43.48], [1.08, 5.32, 43.48], [1.08, 0.33, 40.84], [3.68, 2.82, 40.84], [1.08, 5.32, 40.84], [3.68, 7.81, 40.84], [1.08, 2.82, 38.21], [3.68, 0.33, 38.21], [1.08, 0.33, 38.21], [1.08, 7.81, 38.21], [3.68, 5.32, 38.21], [1.08, 5.32, 38.21], [1.08, 0.33, 35.57], [3.68, 2.82, 35.57], [1.08, 5.32, 35.57], [3.68, 7.81, 35.57], [1.07, 2.85, 32.89], [3.68, 0.33, 32.97], [1.08, 0.33, 32.91], [1.08, 7.78, 32.9], [3.68, 5.31, 32.89], [1.08, 5.32, 33.01], [1.09, 0.31, 30.37], [3.65, 2.78, 30.52], [1.09, 5.35, 30.05], [3.67, 7.86, 30.51], [4.03, 7.28, 27.26], [4.37, 3.12, 27.36], [0.55, 5.41, 27.55]], "relaxed_positions_A": [[4.05, 9.41, 6.53], [4.04, 5.54, 6.53], [4.89, 2.49, 6.75], [4.97, 7.48, 6.93], [0.21, 4.3, 7.21], [0.21, 0.69, 7.21], [1.19, 8.85, 7.19], [1.19, 6.1, 7.18], [1.95, 1.11, 7.73], [1.95, 3.88, 7.73], [2.77, 5.63, 7.91], [2.77, 9.32, 7.91], [3.24, 2.49, 8.26], [3.5, 7.48, 8.31], [4.42, 0.7, 8.72], [4.42, 4.29, 8.72], [2.53, 9.38, 9.94], [2.53, 5.58, 9.94], [3.37, 2.49, 10.31], [3.56, 7.48, 10.33], [4.14, 4.32, 10.64], [4.14, 0.66, 10.64], [4.94, 8.84, 10.88], [4.94, 6.11, 10.88], [0.56, 1.13, 11.27], [0.56, 3.86, 11.28], [1.36, 5.65, 11.51], [1.36, 9.3, 11.51], [1.94, 2.49, 11.73], [2.13, 7.48, 11.81], [3.0, 0.62, 12.14], [3.0, 4.36, 12.14], [1.18, 9.35, 13.44], [1.18, 5.61, 13.44], [2.04, 2.49, 13.77], [2.24, 7.48, 13.85], [2.81, 4.32, 14.07], [2.81, 0.67, 14.07], [3.59, 8.84, 14.37], [3.59, 6.12, 14.37], [4.44, 1.13, 14.69], [4.44, 3.85, 14.69], [0.03, 5.65, 14.99], [0.03, 9.3, 14.99], [0.6, 2.49, 15.21], [0.79, 7.48, 15.29], [1.66, 0.62, 15.62], [1.66, 4.36, 15.62], [5.04, 9.35, 16.92], [5.04, 5.61, 16.92], [0.7, 2.49, 17.25], [0.9, 7.48, 17.33], [1.47, 4.32, 17.55], [1.47, 0.67, 17.55], [2.25, 8.84, 17.85], [2.25, 6.12, 17.85], [3.1, 1.13, 18.18], [3.1, 3.85, 18.18], [3.89, 5.65, 18.48], [3.89, 9.3, 18.48], [4.46, 2.49, 18.7], [4.65, 7.48, 18.77], [0.32, 0.62, 19.11], [0.32, 4.36, 19.11], [3.7, 9.35, 20.4], [3.7, 5.61, 20.4], [4.56, 2.49, 20.74], [4.76, 7.48, 20.81], [0.12, 4.35, 21.02], [0.13, 0.67, 21.05], [0.94, 8.84, 21.26], [0.9, 6.12, 21.34], [1.76, 1.13, 21.69], [1.74, 3.86, 21.67], [2.52, 5.64, 21.98], [2.56, 9.29, 21.89], [3.13, 2.5, 22.15], [3.32, 7.51, 22.24], [4.21, 0.53, 22.65], [4.17, 4.38, 22.6], [2.24, 9.29, 23.86], [2.34, 5.68, 23.88], [3.2, 2.44, 24.14], [3.35, 7.47, 24.23], [3.85, 4.5, 24.49], [3.88, 0.66, 24.6], [4.67, 8.83, 25.05], [4.61, 6.14, 25.07], [0.19, 1.16, 25.53], [0.23, 3.82, 25.25], [1.09, 5.48, 25.92], [1.28, 9.3, 25.39], [1.67, 2.48, 25.31], [1.88, 7.64, 25.97], [2.6, 0.65, 26.03], [2.71, 4.2, 26.04], [1.07, 2.61, 53.88], [3.67, 9.72, 53.94], [1.07, 0.4, 53.88], [1.06, 0.05, 51.41], [3.67, 2.85, 51.5], [1.07, 5.53, 51.3], [3.66, 7.79, 51.13], [1.07, 2.82, 48.87], [3.67, 0.37, 48.76], [1.07, 0.36, 48.67], [1.07, 7.84, 48.63], [3.67, 5.31, 48.75], [1.07, 5.33, 48.82], [1.07, 0.35, 46.11], [3.67, 2.84, 46.11], [1.07, 5.34, 46.11], [3.67, 7.83, 46.11], [1.07, 2.84, 43.47], [3.67, 0.35, 43.47], [1.07, 0.35, 43.47], [1.07, 7.83, 43.47], [3.67, 5.34, 43.47], [1.07, 5.34, 43.47], [1.07, 0.35, 40.83], [3.67, 2.84, 40.83], [1.07, 5.34, 40.83], [3.67, 7.83, 40.83], [1.07, 2.84, 38.2], [3.67, 0.35, 38.2], [1.07, 0.35, 38.2], [1.07, 7.83, 38.2], [3.67, 5.34, 38.2], [1.07, 5.34, 38.2], [1.07, 0.35, 35.56], [3.67, 2.84, 35.56], [1.07, 5.34, 35.56], [3.67, 7.83, 35.56], [1.06, 2.87, 32.9], [3.67, 0.35, 32.98], [1.07, 0.35, 32.89], [1.07, 7.8, 32.92], [3.67, 5.34, 32.89], [1.07, 5.34, 32.93], [1.1, 0.33, 30.39], [3.63, 2.8, 30.52], [1.08, 5.37, 30.11], [3.66, 7.88, 30.5], [4.01, 7.28, 27.29], [4.39, 3.12, 27.4], [0.52, 5.41, 27.57]], "largest_force_eV_per_A": 0.036}, "notes_on_the_results": {"warnings": ["The slab of MgTi₂O₅ carries a field, by which its levels are put 0.18 eV lower at the interface than in its middle. The values are less sure for that.", "Sr₃BiN's bare levels, and so the dipole, are those of its partly filled plane, and may be far from a real surface's. So may the line-up, where the crystals hardly bond.", "In r²SCAN's narrower gaps the two crystals' bands overlap, so charge that passes between them may make the offsets too small.", "The joined cell has rearranged, moving an atom of Sr in Sr₃BiN by 3.0 Å, and another search could end elsewhere.", "Alone, the slab of Sr₃BiN has rearranged, moving an atom of Sr by 3.5 Å. Its bare levels are that slab's, and the work is measured against it.", "The comparison with measurements had no search of the whole zone, and took every spin–orbit shift from r²SCAN, so it doesn't test how the edges of Sr₃BiN are found here."]}, "run_times": ["structure search with the learned potential PET-MAD and D3 (146 atoms): 373 s on 16 vCPUs (AMD EPYC).", "r²SCAN+rVV10 potentials and edges of a bulk crystal in our DFT code, 2 runs (5 to 16 atoms): 5 to 15 s each on 16 vCPUs (AMD EPYC, Intel Xeon).", "HSE06 band edges of a bulk crystal in our DFT code, 2 runs (5 to 16 atoms): 6 to 21 s each on 16 vCPUs (AMD EPYC, Intel Xeon).", "r²SCAN+rVV10 relaxation of a slab in our DFT code, 3 runs (50 to 146 atoms): 61 to 778 s each on 16 vCPUs (AMD EPYC, Intel Xeon).", "r²SCAN+rVV10 single point of a slab in our DFT code, 3 runs (50 to 146 atoms): 28 to 221 s each on 16 vCPUs (AMD EPYC, Intel Xeon).", "HSE06 band edges of MgTi₂O₅, at listed points and over the zone, in our DFT code (16 atoms): 19 s on 16 vCPUs (Intel Xeon).", "HSE06 band edges of Sr₃BiN, at listed points and over the zone, in our DFT code (5 atoms): 8 s on 16 vCPUs (AMD EPYC).", "HSE06 band edges of Sr₃BiN over the zone, without and with spin–orbit coupling, each started from r²SCAN, in our DFT code (5 atoms): 65 s on 16 vCPUs (Intel Xeon)."]}